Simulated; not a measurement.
{"material": "Fm-3m MnSe(100) on Fm-3m CdO(100)", "family": "junctions of semiconductors and insulators", "design": {"substrate": "CdO", "film": "MnSe", "fit": 1}, "method": "One abrupt interface between two stoichiometric slabs in vacuum, at 0 K, with the film strained to the substrate. Indices are on the axes of each space group's standard setting. Each crystal was relaxed beforehand in r²SCAN+rVV10 in VASP. The learned potential PET-MAD ranked its faces and endings, and with D3 chose the arrangement, and but for magnetic metals and some other magnets set the film's thinning and inner displacements and each slab's far face, which DFT holds as they are. r²SCAN+rVV10 in our DFT code (PAW, 480 eV, dipole correction) relaxed up to 6 Å on each side of the interface, and the same atoms of each slab alone, for up to three pairs of endings. The values are those of the pair with the highest work of separation less the cost of its two cuts, which is the potential's less what the bare slabs gain in DFT. Band edges are those of the unstrained bulk crystals in HSE06, plus any spin–orbit shift from r²SCAN in VASP, lined up by the atoms' potentials in each slab's middle, and followed to the interface along any field there.", "check_against_measurements": {"summary": "The valence offsets were compared with published measurements on 103 pairs, whatever face was measured, and the conduction offsets on 40, many of them derived from measured gaps. They were 0.91 and 0.93 eV off (root mean square). Half of the valence offsets were within 0.38 eV, but 19 missed by over 1 eV, and the worst by 3.9 eV. Sorted afterwards, those with a face that is said to be made neutral by a partly filled plane, or with a warning of a field, did no better than predicting no change, and those with a gap of over 6 eV were about 1.2 eV off. The work and the dipole are unchecked. About a fifth of the library was added after this comparison: most of its magnets, ordered alloys and semimetals, every crystal of over 24 atoms, and those with Pr, Nd or a noble gas.", "properties": {"valence offset": {"bar": "missed, with a mean error in a change of 0.92 eV, against a bar of 0.35 and 1.76 for predicting no change", "least_change_taken_as_resolved": "0.95 eV"}, "conduction offset": {"bar": "missed, with a mean error in a change of 0.70 eV, against a bar of 0.35 and 1.42 for predicting no change", "least_change_taken_as_resolved": "0.95 eV"}}}, "known_limit": "Our DFT code often warns that a k-mesh, which is shifted off Γ, lacks the crystal's symmetry. For 107 bulk crystals with that warning, the HSE06 gaps were within 0.1 eV of VASP's. Its effect on the slabs is untested.", "warnings": ["HSE06 can miss a magnet's gap by over 1 eV. It makes those of iron(III)'s and chromium(III)'s oxides too wide, and those of manganese(II)'s compounds too narrow.", "Nothing tests how far the two crystals would react in time, or whether this interface could be grown. Other faces, endings or oxygen contents can give very different values."], "caution": "Some of these results are doubtful; see the notes after them.", "substrate": {"formula": "CdO", "space_group": "Fm-3m", "lattice_lengths_A": [4.706, 4.706, 4.706], "face": "(100)", "cells_in_the_ending": 1, "outer_planes_before_relaxing": "CdO, CdO at 2.4 Å", "on_the_relaxed_bare_face": "each element's outermost atom lies at a depth of 0.0 Å for O and 0.0 Å for Cd", "hse06_gap_eV": 0.88, "r2scan_rvv10_gap_without_spin_orbit_coupling_eV": 0.06, "spin_orbit_coupling_included": true, "bare_ionisation_energy_eV": 5.72, "bare_electron_affinity_eV": 4.84}, "film": {"formula": "MnSe", "space_group": "Fm-3m", "lattice_lengths_A": [5.398, 5.398, 5.398], "face": "(100)", "cells_in_the_ending": 1, "outer_planes_before_relaxing": "Mn₂Se₂, Mn₂Se₂ at 2.7 Å", "on_the_relaxed_bare_face": "each element's outermost atom lies at a depth of 0.0 Å for Se and 0.3 Å for Mn", "space_group_note": "The group is that without the spins. The cell was relaxed in a magnetic order of lower symmetry.", "note": "The lattice lengths are the unstrained crystal's, and the bare levels the strained film's.", "hse06_gap_eV": 2.2, "r2scan_rvv10_gap_without_spin_orbit_coupling_eV": 1.45, "spin_orbit_coupling_included": true, "bare_ionisation_energy_eV": 4.97, "bare_electron_affinity_eV": 2.78}, "fit": "2 cells of MnSe(100) on 5 of CdO(100), with [011] along [01-3], in 55.4 Å² and 172 atoms; the film is strained by −2.5% and −2.6% in the plane and +1.6% along its normal", "values": {"valence_offset_eV": 1.22, "conduction_offset_eV": 2.53, "work_of_separation_J_per_m2": 0.8, "shortest_distance_across_A": 2.09, "interface_dipole_eV": 0.47, "alignment": "a broken gap (type III), with the lower conduction edge in CdO and the higher valence edge in MnSe"}, "standard_errors": {"valence_offset_eV": 0.2, "conduction_offset_eV": 0.2, "interface_dipole_eV": 0.2}, "definitions": {"valence_offset_eV": "The film's valence edge less the substrate's.", "conduction_offset_eV": "The film's conduction edge less the substrate's.", "work_of_separation_J_per_m2": "The energy to part the interface into two relaxed slabs, with the film still strained.", "shortest_distance_across_A": "The shortest distance between an atom of the substrate and one of the film.", "interface_dipole_eV": "How far joining raises the film's levels against the substrate's, from where a common vacuum level puts them.", "standard_errors": "Rough allowances for tied endings, a field in a slab, charge in r²SCAN's bands or a semimetal's gap on the k-mesh. They aren't statistical, and leave out the method's own error."}, "search": ["the learned potential PET-MAD, with D3's dispersion, relaxed 32 placings, and has a work of separation of 0.80 J/m² for this one", "CdO ends, before relaxing and in one cell of its face, in CdO, CdO at 2.4 Å", "MnSe ends, before relaxing and in one cell of its face, in Mn₂Se₂, Mn₂Se₂ at 2.7 Å", "the potential has no spin, and was given Mg in place of Mn"], "other_endings": [], "bonding": "shortest distance across 2.09 Å (Mn–O, the film's atom first); contacts within 1.17 times their covalent radii and 0.7 Å of both atoms' shortest: Mn–O 3.6 per nm² at 2.09 Å, Se–Cd 3.6 per nm² at 2.92 Å", "magnetism": ["bulk MnSe is antiferromagnetic, with 4.4 µB on Mn, which came lowest from 3 collinear starts in VASP's r²SCAN before it was relaxed, by 59 meV for each magnetic atom; longer and non-collinear orders weren't tried, and the real crystal's may differ", "in our DFT code's spheres, which differ from VASP's, its magnetic atoms nearest the interface have 4.0 to 4.2 µB on Mn, against 4.3 µB on Mn at the bare face; inside the slab they have 4.3 µB on Mn", "MnSe's cells are counted as magnetic ones, and its slab's moments needn't cancel", "MnSe's spin–orbit shifts are for one arbitrary direction of its spins", "with spins started as in the bulk, the joined cell has 0.0 µB, and its parts 0.0"], "moments_of_the_structures_atoms_bohr_magnetons": [0.0, 0.0, 0.0, 0.0, 0.0, 0.0, 0.0, 0.0, 0.0, 0.0, 0.0, 0.0, -0.0, 0.0, -0.0, -0.0, 0.0, -0.0, 0.0, 0.06, 0.0, 0.0, 0.0, 0.0, 0.0, 0.0, 0.0, 0.0, 0.0, 0.0, 0.0, 0.0, -0.0, 0.0, -0.0, -0.0, 0.0, -0.0, 0.0, 0.0, 0.0, 0.0, 0.0, 0.0, 0.0, 0.0, 0.0, 0.0, 0.0, 0.0, 0.0, -0.0, 0.0, 0.0, -0.0, 0.0, -0.0, -0.0, -0.0, -0.06, 0.0, 0.0, 0.0, 0.0, 0.0, 0.0, 0.0, 0.0, 0.0, 0.0, 0.0, 0.0, 0.0, -0.0, 0.0, -0.0, -0.0, 0.0, -0.0, -0.0, 0.0, 0.0, 0.0, 0.0, 0.0, 0.0, 0.0, 0.0, 0.0, 0.0, 0.0, -0.0, 0.0, -0.0, 0.0, 0.0, -0.0, 0.0, 0.0, 0.0, 4.32, 0.02, -4.32, -0.02, 4.31, -0.01, -4.31, 0.01, 4.29, 0.0, -4.29, -0.0, 4.29, -0.0, -4.29, 0.0, 4.29, -0.0, -4.29, 0.0, 4.29, -0.0, -4.29, 0.0, 4.29, 0.0, -4.29, 0.0, 4.28, -0.01, -4.28, 0.01, 3.96, -0.01, -4.23, -0.0, 4.32, 0.02, -4.32, -0.02, 4.31, -0.01, -4.31, 0.01, 4.29, 0.0, -4.29, -0.0, 4.29, -0.0, -4.29, 0.0, 4.29, -0.0, -4.29, 0.0, 4.29, -0.0, -4.29, 0.0, 4.28, 0.0, -4.28, 0.0, 4.27, 0.01, -4.28, -0.01, 4.22, -0.01, -3.96, 0.02], "structure": {"cell_A": [[3.327, 6.655, 0.0], [-6.655, 3.327, 0.0], [0.0, 0.0, 60.48]], "symbols": "Cd O Cd O Cd O Cd O Cd O Cd O Cd O Cd O Cd O Cd O Cd O Cd O Cd O Cd O Cd O Cd O Cd O Cd O Cd O Cd O Cd O Cd O Cd O Cd O Cd O Cd O Cd O Cd O Cd O Cd O Cd O Cd O Cd O Cd O Cd O Cd O Cd O Cd O Cd O Cd O Cd O Cd O Cd O Cd O Cd O Cd O Cd O Cd O Cd O Cd O Mn Se Mn Se Mn Se Mn Se Mn Se Mn Se Mn Se Mn Se Mn Se Mn Se Mn Se Mn Se Mn Se Mn Se Mn Se Mn Se Mn Se Mn Se Mn Se Mn Se Mn Se Mn Se Mn Se Mn Se Mn Se Mn Se Mn Se Mn Se Mn Se Mn Se Mn Se Mn Se Mn Se Mn Se Mn Se Mn Se", "substrate_atoms": 100, "positions_from_the_learned_potential_A": [[-1.66, 4.99, 7.09], [-3.33, 3.33, 7.08], [-3.33, 3.33, 9.41], [-1.67, 4.99, 9.43], [-1.66, 4.99, 11.75], [-3.33, 3.33, 11.75], [-3.33, 3.33, 14.11], [-1.66, 4.99, 14.11], [-1.66, 4.99, 16.46], [-3.33, 3.33, 16.46], [-3.33, 3.33, 18.81], [-1.66, 4.99, 18.81], [-1.66, 4.99, 21.17], [-3.33, 3.33, 21.17], [-3.33, 3.33, 23.52], [-1.66, 4.99, 23.52], [-1.67, 4.97, 25.84], [-3.33, 3.4, 25.93], [-3.37, 3.24, 28.26], [-1.65, 4.78, 28.62], [-1.66, 8.32, 7.09], [-3.33, 6.65, 7.08], [-3.33, 6.65, 9.41], [-1.67, 8.32, 9.43], [-1.66, 8.32, 11.75], [-3.33, 6.65, 11.75], [-3.33, 6.65, 14.11], [-1.66, 8.32, 14.11], [-1.66, 8.32, 16.46], [-3.33, 6.65, 16.46], [-3.33, 6.65, 18.81], [-1.66, 8.32, 18.81], [-1.66, 8.32, 21.17], [-3.33, 6.65, 21.17], [-3.33, 6.65, 23.52], [-1.66, 8.32, 23.52], [-1.66, 8.32, 25.84], [-3.32, 6.59, 25.93], [-3.29, 6.75, 28.26], [-1.66, 8.32, 28.11], [-4.99, 4.99, 7.09], [-3.33, 9.98, 7.08], [3.32, 6.65, 9.41], [-5.0, 4.99, 9.43], [-4.99, 4.99, 11.75], [0.0, 0.0, 11.75], [0.0, 0.0, 14.11], [-4.99, 4.99, 14.11], [-4.99, 4.99, 16.46], [0.0, 0.0, 16.46], [0.0, 0.0, 18.81], [-4.99, 4.99, 18.81], [-4.99, 4.99, 21.17], [0.0, 0.0, 21.17], [0.0, 0.0, 23.52], [-4.99, 4.99, 23.52], [-4.98, 5.02, 25.85], [-6.59, 3.38, 25.86], [-0.02, 0.05, 28.18], [-5.02, 5.22, 28.62], [1.66, 4.99, 7.09], [-0.0, 3.33, 7.08], [-0.0, 3.33, 9.41], [1.66, 4.99, 9.43], [1.66, 4.99, 11.75], [-0.0, 3.33, 11.75], [-0.0, 3.33, 14.11], [1.66, 4.99, 14.11], [1.66, 4.99, 16.46], [-0.0, 3.33, 16.46], [-0.0, 3.33, 18.81], [1.66, 4.99, 18.81], [1.66, 4.99, 21.17], [-0.0, 3.33, 21.17], [-0.0, 3.33, 23.52], [1.66, 4.99, 23.52], [1.69, 5.0, 25.82], [-0.0, 3.33, 25.86], [-0.01, 3.33, 28.14], [1.71, 5.06, 28.06], [-1.66, 1.66, 7.09], [-0.0, 6.65, 7.08], [-0.0, 6.65, 9.41], [-1.67, 1.66, 9.43], [-1.66, 1.66, 11.75], [-0.0, 6.65, 11.75], [-0.0, 6.65, 14.11], [-1.66, 1.66, 14.11], [-1.66, 1.66, 16.46], [-0.0, 6.65, 16.46], [-0.0, 6.65, 18.81], [-1.66, 1.66, 18.81], [-1.66, 1.66, 21.17], [-0.0, 6.65, 21.17], [-0.0, 6.65, 23.52], [-1.66, 1.66, 23.52], [-1.69, 1.65, 25.82], [-0.07, 6.6, 25.87], [0.03, 6.61, 28.19], [-1.71, 1.6, 28.06], [-1.69, 4.2, 53.15], [-0.86, 1.7, 53.4], [-5.02, 5.86, 53.15], [-4.19, 3.36, 53.4], [-0.86, 1.7, 50.62], [-5.02, 5.85, 50.48], [-4.18, 3.36, 50.62], [-1.69, 4.19, 50.49], [-5.02, 5.85, 47.75], [-4.18, 3.36, 47.75], [-1.69, 4.19, 47.75], [-0.86, 1.69, 47.75], [-4.18, 3.36, 45.01], [-1.69, 4.19, 45.01], [-0.85, 1.69, 45.01], [-5.01, 5.85, 45.01], [-1.68, 4.19, 42.27], [-0.85, 1.69, 42.27], [-5.01, 5.85, 42.27], [-4.18, 3.35, 42.27], [-0.85, 1.69, 39.52], [-5.0, 5.85, 39.52], [-4.17, 3.35, 39.52], [-1.68, 4.18, 39.52], [-5.0, 5.85, 36.78], [-4.17, 3.35, 36.78], [-1.67, 4.18, 36.78], [-0.84, 1.69, 36.78], [-4.13, 3.39, 33.94], [-1.68, 4.19, 34.05], [-0.81, 1.74, 33.89], [-5.0, 5.84, 34.05], [-1.65, 4.39, 30.61], [-0.83, 1.69, 31.16], [-3.36, 9.21, 31.45], [-4.07, 3.26, 31.13], [-0.03, 7.52, 53.15], [0.81, 5.03, 53.4], [-3.36, 9.19, 53.15], [-2.52, 6.69, 53.4], [0.81, 5.02, 50.62], [-3.35, 9.18, 50.48], [-2.52, 6.69, 50.62], [-0.03, 7.52, 50.49], [-3.35, 9.18, 47.75], [-2.52, 6.69, 47.75], [-0.03, 7.52, 47.75], [0.81, 5.02, 47.75], [-2.52, 6.68, 45.01], [-0.02, 7.52, 45.01], [0.81, 5.02, 45.01], [-3.35, 9.18, 45.01], [-0.02, 7.51, 42.27], [0.81, 5.02, 42.27], [-3.34, 9.18, 42.27], [-2.51, 6.68, 42.27], [0.82, 5.02, 39.52], [-3.34, 9.18, 39.52], [-2.51, 6.68, 39.52], [-0.01, 7.51, 39.52], [-3.34, 9.17, 36.78], [-2.51, 6.68, 36.78], [-0.01, 7.51, 36.78], [0.82, 5.01, 36.78], [-2.54, 6.64, 33.95], [-0.02, 7.5, 34.05], [0.79, 4.96, 33.88], [-3.33, 9.18, 34.05], [0.01, 7.47, 31.45], [0.81, 5.02, 31.14], [-5.02, 5.63, 30.6], [-2.62, 6.75, 31.13]], "relaxed_positions_A": [[-1.66, 4.99, 7.09], [-3.33, 3.33, 7.08], [-3.33, 3.33, 9.41], [-1.67, 4.99, 9.43], [-1.66, 4.99, 11.75], [-3.33, 3.33, 11.75], [-3.33, 3.33, 14.11], [-1.66, 4.99, 14.11], [-1.66, 4.99, 16.46], [-3.33, 3.33, 16.46], [-3.33, 3.33, 18.81], [-1.66, 4.99, 18.81], [-1.66, 4.99, 21.17], [-3.33, 3.33, 21.17], [-3.33, 3.33, 23.52], [-1.66, 4.99, 23.52], [-1.67, 4.98, 25.87], [-3.33, 3.39, 25.91], [-3.37, 3.23, 28.28], [-1.66, 4.81, 28.58], [-1.66, 8.32, 7.09], [-3.33, 6.65, 7.08], [-3.33, 6.65, 9.41], [-1.67, 8.32, 9.43], [-1.66, 8.32, 11.75], [-3.33, 6.65, 11.75], [-3.33, 6.65, 14.11], [-1.66, 8.32, 14.11], [-1.66, 8.32, 16.46], [-3.33, 6.65, 16.46], [-3.33, 6.65, 18.81], [-1.66, 8.32, 18.81], [-1.66, 8.32, 21.17], [-3.33, 6.65, 21.17], [-3.33, 6.65, 23.52], [-1.66, 8.32, 23.52], [-1.66, 8.32, 25.84], [-3.33, 6.59, 25.92], [-3.29, 6.76, 28.28], [-1.66, 8.32, 28.09], [-4.99, 4.99, 7.09], [-3.33, 9.98, 7.08], [3.32, 6.65, 9.41], [-5.0, 4.99, 9.43], [-4.99, 4.99, 11.75], [0.0, 0.0, 11.75], [0.0, 0.0, 14.11], [-4.99, 4.99, 14.11], [-4.99, 4.99, 16.46], [0.0, 0.0, 16.46], [0.0, 0.0, 18.81], [-4.99, 4.99, 18.81], [-4.99, 4.99, 21.17], [0.0, 0.0, 21.17], [0.0, 0.0, 23.52], [-4.99, 4.99, 23.52], [-4.98, 5.01, 25.88], [-6.59, 3.38, 25.86], [-0.03, 0.04, 28.23], [-5.01, 5.18, 28.58], [1.66, 4.99, 7.09], [-0.0, 3.33, 7.08], [-0.0, 3.33, 9.41], [1.66, 4.99, 9.43], [1.66, 4.99, 11.75], [0.0, 3.33, 11.75], [0.0, 3.33, 14.11], [1.66, 4.99, 14.11], [1.66, 4.99, 16.46], [0.0, 3.33, 16.46], [0.0, 3.33, 18.81], [1.66, 4.99, 18.81], [1.66, 4.99, 21.17], [0.0, 3.33, 21.17], [0.0, 3.33, 23.52], [1.66, 4.99, 23.52], [1.69, 5.0, 25.83], [-0.0, 3.33, 25.85], [-0.01, 3.33, 28.16], [1.69, 5.04, 28.05], [-1.66, 1.66, 7.09], [-0.0, 6.65, 7.08], [-0.0, 6.65, 9.41], [-1.67, 1.66, 9.43], [-1.66, 1.66, 11.75], [0.0, 6.65, 11.75], [0.0, 6.65, 14.11], [-1.66, 1.66, 14.11], [-1.66, 1.66, 16.46], [0.0, 6.65, 16.46], [0.0, 6.65, 18.81], [-1.66, 1.66, 18.81], [-1.66, 1.66, 21.17], [0.0, 6.65, 21.17], [0.0, 6.65, 23.52], [-1.66, 1.66, 23.52], [-1.69, 1.65, 25.83], [-0.06, 6.6, 25.86], [0.03, 6.62, 28.23], [-1.69, 1.62, 28.05], [-1.69, 4.2, 53.06], [-0.86, 1.7, 53.3], [-5.02, 5.86, 53.06], [-4.19, 3.36, 53.3], [-0.86, 1.7, 50.53], [-5.02, 5.85, 50.39], [-4.18, 3.36, 50.53], [-1.69, 4.19, 50.39], [-5.02, 5.85, 47.66], [-4.19, 3.36, 47.66], [-1.69, 4.19, 47.66], [-0.86, 1.69, 47.66], [-4.18, 3.36, 44.91], [-1.69, 4.19, 44.91], [-0.85, 1.69, 44.91], [-5.01, 5.85, 44.91], [-1.68, 4.19, 42.17], [-0.85, 1.69, 42.17], [-5.01, 5.85, 42.17], [-4.18, 3.35, 42.17], [-0.85, 1.69, 39.43], [-5.01, 5.85, 39.43], [-4.17, 3.35, 39.43], [-1.68, 4.18, 39.43], [-5.0, 5.85, 36.69], [-4.17, 3.35, 36.69], [-1.67, 4.18, 36.69], [-0.84, 1.69, 36.69], [-4.14, 3.39, 33.93], [-1.69, 4.2, 33.96], [-0.83, 1.75, 33.88], [-5.01, 5.84, 33.97], [-1.66, 4.38, 30.63], [-0.81, 1.69, 31.14], [-3.35, 9.21, 31.44], [-4.07, 3.24, 31.12], [-0.03, 7.52, 53.06], [0.8, 5.03, 53.3], [-3.36, 9.19, 53.06], [-2.52, 6.69, 53.3], [0.81, 5.02, 50.53], [-3.35, 9.18, 50.39], [-2.52, 6.69, 50.53], [-0.03, 7.52, 50.39], [-3.35, 9.18, 47.66], [-2.52, 6.69, 47.66], [-0.03, 7.52, 47.66], [0.81, 5.02, 47.66], [-2.52, 6.68, 44.91], [-0.02, 7.52, 44.91], [0.81, 5.02, 44.91], [-3.35, 9.18, 44.91], [-0.02, 7.51, 42.17], [0.81, 5.02, 42.17], [-3.35, 9.18, 42.17], [-2.51, 6.68, 42.17], [0.82, 5.02, 39.43], [-3.34, 9.17, 39.43], [-2.51, 6.68, 39.43], [-0.01, 7.51, 39.43], [-3.34, 9.17, 36.69], [-2.51, 6.68, 36.69], [-0.01, 7.51, 36.69], [0.82, 5.01, 36.69], [-2.56, 6.65, 33.94], [-0.03, 7.51, 33.99], [0.79, 4.97, 33.86], [-3.34, 9.19, 33.98], [0.05, 7.45, 31.44], [0.81, 5.02, 31.13], [-4.99, 5.62, 30.62], [-2.61, 6.75, 31.12]], "largest_force_eV_per_A": 0.055}, "notes_on_the_results": {"warnings": ["The slab of CdO carries a field, by which its levels are put 0.26 eV lower at the interface than in its middle. The values are less sure for that.", "r²SCAN all but closes CdO's gap, so its edges are less sure.", "In r²SCAN's narrower gaps the two crystals' bands overlap, so charge that passes between them may make the offsets too small."]}, "run_times": ["structure search with the learned potential PET-MAD and D3 (172 atoms): 154 s on 16 vCPUs (AMD EPYC).", "r²SCAN+rVV10 potentials and edges of a bulk crystal in our DFT code, 2 runs (2 to 4 atoms): 6 to 10 s each on 16 vCPUs (AMD EPYC).", "HSE06 band edges of a bulk crystal in our DFT code, 2 runs (2 to 4 atoms): 5 to 18 s each on 16 vCPUs (AMD EPYC).", "r²SCAN+rVV10 relaxation of a slab in our DFT code, 3 runs (72 to 172 atoms): 60 to 1,043 s each on 16 vCPUs (AMD EPYC, Intel Xeon).", "r²SCAN+rVV10 single point of a slab in our DFT code (172 atoms): 616 s on 60 vCPUs (Intel Xeon).", "r²SCAN+rVV10 single point of a slab in our DFT code, 2 runs (72 to 100 atoms): 129 to 261 s each on 16 vCPUs (Intel Xeon)."]}